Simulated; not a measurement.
{"material": "Cmc2₁ SrBi₂Ta₂O₉(100) on Pm-3m LaAlO₃(110)", "family": "junctions of semiconductors and insulators", "design": {"substrate": "LaAlO3 Pm-3m", "film": "SrBi2Ta2O9", "fit": 1}, "method": "One abrupt interface between two stoichiometric slabs in vacuum, at 0 K, with the film strained to the substrate. Indices are on the axes of each space group's standard setting. Each crystal was relaxed beforehand in r²SCAN+rVV10 in VASP. The learned potential PET-MAD ranked its faces and endings, and with D3 chose the arrangement, and but for magnetic metals and some other magnets set the film's thinning and inner displacements and each slab's far face, which DFT holds as they are. r²SCAN+rVV10 in our DFT code (PAW, 480 eV, dipole correction) relaxed up to 6 Å on each side of the interface, and the same atoms of each slab alone, for up to three pairs of endings. The values are those of the pair with the highest work of separation less the cost of its two cuts, which is the potential's less what the bare slabs gain in DFT. That pair's bare film is then compared, by its shape, with a table, made once beforehand, of the substrates that this library's calculations relaxed for the same cut of its face. Here the most like of them lies clearly above the lowest in a cell that tiles this one, of those with no more paired anions. So the film is also started from that lowest slab, strained to fit, and relaxed and run in the same way as the search's. It ends 0.35 J/m² lower, so the work of separation, the film's bare levels and the dipole are that film's. The field that carries the film's band edges to the interface in the joined cell is still fitted with the search's own film. Band edges are those of the unstrained bulk crystals in HSE06, plus any spin–orbit shift, lined up by the atoms' potentials in each slab's middle, and followed to the interface along any field there. The spin–orbit shifts of SrBi₂Ta₂O₉ are HSE06's own, on that build. They're how far the whole zone's edges move, against the mean potential, when the coupling is turned on. The spin–orbit shifts of LaAlO₃ are from r²SCAN in VASP.", "check_against_measurements": {"summary": "The valence offsets were compared with published measurements on 103 pairs, whatever face was measured, and the conduction offsets on 40, many of them derived from measured gaps. They were 0.91 and 0.93 eV off (root mean square). Half of the valence offsets were within 0.38 eV, but 19 missed by over 1 eV, and the worst by 3.9 eV. Sorted afterwards, those with a face that is said to be made neutral by a partly filled plane, or with a warning of a field, did no better than predicting no change, and those with a gap of over 6 eV were about 1.2 eV off. The work and the dipole are unchecked. About a fifth of the library was added after this comparison: most of its magnets, ordered alloys and semimetals, every crystal of over 24 atoms, and those with Pr, Nd or a noble gas.", "properties": {"valence offset": {"bar": "missed, with a mean error in a change of 0.92 eV, against a bar of 0.35 and 1.76 for predicting no change", "least_change_taken_as_resolved": "0.95 eV"}, "conduction offset": {"bar": "missed, with a mean error in a change of 0.70 eV, against a bar of 0.35 and 1.42 for predicting no change", "least_change_taken_as_resolved": "0.95 eV"}}}, "known_limit": "Our DFT code often warns that a k-mesh, which is shifted off Γ, lacks the crystal's symmetry. For 107 bulk crystals with that warning, the HSE06 gaps were within 0.1 eV of VASP's. Its effect on the slabs is untested.", "warnings": ["Only those faces of SrBi₂Ta₂O₉ that have small cells were tried, so it may have one of lower energy.", "Nothing tests how far the two crystals would react in time, or whether this interface could be grown. Other faces, endings or oxygen contents can give very different values."], "caution": "Some of these results are doubtful; see the notes after them.", "substrate": {"formula": "LaAlO3", "space_group": "Pm-3m", "lattice_lengths_A": [3.775, 3.775, 3.775], "face": "(110)", "cells_in_the_ending": 1, "outer_planes_before_relaxing": "O, LaAlO at 1.3 Å, O₂ at 2.7 Å (the cut goes through a plane of O₂, and leaves it partly filled, with O)", "on_the_relaxed_bare_face": "each element's outermost atom lies at a depth of 0.0 Å for O, 0.9 Å for La and 1.1 Å for Al", "hse06_gap_eV": 4.87, "r2scan_rvv10_gap_without_spin_orbit_coupling_eV": 4.0, "spin_orbit_coupling_included": true, "bare_ionisation_energy_eV": 7.5, "bare_electron_affinity_eV": 2.63}, "film": {"formula": "SrBi2Ta2O9", "space_group": "Cmc2_1", "lattice_lengths_A": [24.755, 5.533, 5.518], "face": "(100)", "cells_in_the_ending": 1, "outer_planes_before_relaxing": "O₂, Bi₂ at 1.3 Å, O₂ at 2.3 Å (the cut goes through a plane of O₄, and leaves it partly filled, with O₂)", "on_the_relaxed_bare_face": "each element's outermost atom lies at a depth of 0.0 Å for Bi, 0.6 Å for O, 4.9 Å for Ta and 7.1 Å for Sr", "note": "The lattice lengths are the unstrained crystal's, and the bare levels the strained film's.", "hse06_gap_eV": 3.74, "r2scan_rvv10_gap_without_spin_orbit_coupling_eV": 2.9, "spin_orbit_coupling_included": true, "bare_ionisation_energy_eV": 5.9, "bare_electron_affinity_eV": 2.15}, "fit": "2 cells of SrBi₂Ta₂O₉(100) on 3 of LaAlO₃(110), with [001] along [1-10], in 60.5 Å² and 217 atoms; the film is strained by +2.3% and −3.2% in the plane and +0.5% along its normal", "values": {"valence_offset_eV": 0.4, "conduction_offset_eV": -0.73, "work_of_separation_J_per_m2": 1.27, "shortest_distance_across_A": 1.94, "interface_dipole_eV": -1.2, "alignment": "straddling (type I), with the lower conduction edge in SrBi₂Ta₂O₉ and the higher valence edge in SrBi₂Ta₂O₉"}, "standard_errors": {}, "definitions": {"valence_offset_eV": "The film's valence edge less the substrate's.", "conduction_offset_eV": "The film's conduction edge less the substrate's.", "work_of_separation_J_per_m2": "The energy to part the interface into two relaxed slabs, with the film still strained.", "shortest_distance_across_A": "The shortest distance between an atom of the substrate and one of the film.", "interface_dipole_eV": "How far joining raises the film's levels against the substrate's, from where a common vacuum level puts them."}, "search": ["the learned potential PET-MAD, with D3's dispersion, relaxed 32 placings, and has a work of separation of 1.69 J/m² for this one, against its own bare slabs", "LaAlO₃ ends, before relaxing and in one cell of its face, in O, LaAlO at 1.3 Å, O₂ at 2.7 Å (the cut goes through a plane of O₂, and leaves it partly filled, with O)", "SrBi₂Ta₂O₉ ends, before relaxing and in one cell of its face, in O₂, Bi₂ at 1.3 Å, O₂ at 2.3 Å (the cut goes through a plane of O₄, and leaves it partly filled, with O₂)"], "other_endings": [], "bonding": "shortest distance across 1.94 Å (O–Al, the film's atom first); contacts within 1.17 times their covalent radii and 0.7 Å of both atoms' shortest: O–Al 1.7 per nm² at 1.94 Å, Bi–O 5.0 per nm² at 2.19–2.34 Å, O–La 6.6 per nm² at 2.39–2.66 Å", "structure": {"cell_A": [[0.0, 5.338, 0.0], [-11.325, 0.0, 0.0], [0.0, 0.0, 57.6]], "symbols": "O La Al O O O La Al O O O La Al O O O La Al O O O La Al O O O La Al O O O La Al O O O La Al O O O La Al O O O La Al O O O La Al O O O La Al O O O La Al O O O La Al O O O La Al O O O La Al O O O La Al O O O La Al O O O La Al O O O La Al O O O La Al O O O O Bi Bi O O Ta Ta O O O O Sr Sr O O O O O O Ta Ta O O Bi Bi O O O O Bi Bi O O Ta Ta O O O O Sr Sr O O O O Ta Ta O O O O Bi Bi O O O O Bi Bi O O Ta Ta O O O O Sr Sr O O O O O O Ta Ta O O Bi Bi O O O O Bi Bi O O Ta Ta O O O O Sr Sr O O O O Ta Ta O O O O Bi Bi O O", "substrate_atoms": 105, "positions_from_the_learned_potential_A": [[-5.66, 4.32, 6.73], [-7.55, 5.28, 7.7], [-5.66, 2.82, 7.81], [-7.55, 2.53, 7.63], [-5.66, 1.28, 8.94], [-5.66, 3.9, 9.26], [-7.55, 2.65, 10.44], [-5.66, 0.0, 10.42], [-7.55, 0.02, 10.42], [-5.66, 4.06, 11.82], [-5.66, 1.38, 11.71], [-7.55, 0.0, 13.09], [-5.66, 2.67, 13.09], [-7.55, 2.67, 13.09], [-5.66, 1.33, 14.43], [-5.66, 4.0, 14.43], [-7.55, 2.67, 15.76], [-5.66, 0.0, 15.76], [-7.55, 0.0, 15.76], [-5.66, 4.0, 17.1], [-5.66, 1.33, 17.1], [-7.55, 0.0, 18.43], [-5.66, 2.67, 18.43], [-7.55, 2.67, 18.43], [-5.61, 1.37, 19.81], [-5.7, 4.04, 19.73], [-7.51, 2.66, 21.06], [-5.64, 5.32, 21.11], [-7.54, 0.11, 21.08], [-5.78, 3.9, 22.35], [-5.55, 1.25, 22.58], [-7.57, 5.3, 23.64], [-5.7, 2.69, 23.89], [-7.59, 2.38, 23.77], [-5.95, 4.23, 24.88], [-1.89, 4.32, 6.73], [-3.77, 5.28, 7.7], [-1.89, 2.82, 7.81], [-3.77, 2.53, 7.63], [-1.89, 1.28, 8.94], [-1.89, 3.9, 9.26], [-3.78, 2.65, 10.44], [-1.89, 0.0, 10.42], [-3.77, 0.02, 10.42], [-1.89, 4.06, 11.82], [-1.89, 1.38, 11.71], [-3.77, 0.0, 13.09], [-1.89, 2.67, 13.09], [-3.77, 2.67, 13.09], [-1.89, 1.33, 14.43], [-1.89, 4.0, 14.43], [-3.77, 2.67, 15.76], [-1.89, 0.0, 15.76], [-3.77, 0.0, 15.76], [-1.89, 4.0, 17.1], [-1.89, 1.33, 17.1], [-3.77, 0.0, 18.43], [-1.89, 2.67, 18.43], [-3.77, 2.67, 18.43], [-1.9, 1.25, 19.69], [-1.88, 3.92, 19.85], [-3.82, 2.67, 21.12], [-1.89, 0.0, 21.11], [-3.78, 5.26, 21.1], [-1.84, 4.2, 22.66], [-1.93, 1.45, 22.28], [-3.84, 5.32, 23.86], [-1.85, 2.62, 23.63], [-3.72, 2.9, 23.73], [-1.99, 1.45, 25.04], [-9.44, 4.32, 6.73], [-11.32, 5.28, 7.7], [-9.44, 2.82, 7.81], [-11.32, 2.53, 7.63], [-9.44, 1.28, 8.94], [-9.44, 3.9, 9.26], [-0.0, 2.65, 10.44], [-9.44, 0.0, 10.42], [-11.32, 0.02, 10.42], [-9.44, 4.06, 11.82], [-9.44, 1.38, 11.71], [0.0, 0.0, 13.09], [-9.44, 2.67, 13.09], [0.0, 2.67, 13.09], [-9.44, 1.33, 14.43], [-9.44, 4.0, 14.43], [0.0, 2.67, 15.76], [-9.44, 0.0, 15.76], [0.0, 0.0, 15.76], [-9.44, 4.0, 17.1], [-9.44, 1.33, 17.1], [0.0, 0.0, 18.43], [-9.44, 2.67, 18.43], [0.0, 2.67, 18.43], [-9.46, 1.4, 19.82], [-9.4, 4.08, 19.68], [-0.0, 2.67, 21.06], [-9.45, 0.0, 21.07], [-0.0, 5.31, 21.07], [-9.32, 3.9, 22.24], [-9.53, 1.21, 22.57], [-11.3, 0.05, 23.88], [-9.44, 2.75, 23.62], [-11.32, 2.74, 23.58], [-9.31, 4.13, 24.81], [-7.57, 4.5, 50.87], [-2.66, 1.83, 50.86], [-6.97, 2.88, 49.76], [-3.26, 0.21, 49.77], [-7.18, 0.53, 48.45], [-3.05, 3.2, 48.45], [-6.56, 0.5, 46.66], [-3.66, 3.16, 46.66], [-5.16, 1.89, 46.73], [-5.08, 4.56, 46.73], [-7.92, 4.49, 46.18], [-2.31, 1.82, 46.17], [-3.72, 0.47, 44.58], [-6.5, 3.14, 44.57], [-3.96, 3.21, 44.58], [-6.28, 0.53, 44.57], [-2.37, 1.78, 42.87], [-7.87, 4.46, 42.87], [-5.0, 4.65, 42.47], [-5.24, 1.98, 42.46], [-3.68, 3.16, 42.46], [-6.54, 0.49, 42.47], [-3.34, 3.24, 40.62], [-6.89, 0.55, 40.61], [-3.47, 0.19, 39.62], [-6.64, 2.87, 39.59], [-5.03, 4.33, 38.4], [-5.15, 1.67, 38.4], [-2.32, 1.67, 38.32], [-7.86, 4.33, 38.31], [-3.81, 2.87, 37.12], [-6.3, 0.19, 37.09], [-4.06, 0.55, 36.1], [-6.17, 3.25, 36.1], [-3.71, 0.49, 34.25], [-6.51, 3.16, 34.25], [-2.4, 1.98, 34.26], [-7.83, 4.65, 34.25], [-5.04, 4.46, 33.84], [-5.2, 1.78, 33.85], [-6.56, 0.47, 32.14], [-3.66, 3.14, 32.14], [-6.79, 3.21, 32.14], [-3.45, 0.53, 32.14], [-5.16, 1.83, 30.53], [-5.08, 4.5, 30.44], [-6.49, 3.15, 29.99], [-3.72, 0.52, 30.06], [-7.91, 4.55, 30.01], [-2.31, 1.9, 30.07], [-6.01, 3.21, 28.17], [-4.16, 0.75, 28.25], [-5.74, 5.08, 26.94], [-3.51, 2.39, 26.51], [-5.18, 1.58, 25.39], [-3.78, 4.5, 26.24], [-1.91, 4.5, 50.87], [-8.32, 1.83, 50.86], [-1.31, 2.88, 49.76], [-8.92, 0.21, 49.77], [-1.52, 0.53, 48.45], [-8.71, 3.2, 48.45], [-0.9, 0.5, 46.66], [-9.32, 3.16, 46.66], [-10.82, 1.89, 46.73], [-10.74, 4.56, 46.73], [-2.25, 4.49, 46.18], [-7.98, 1.82, 46.17], [-9.39, 0.47, 44.58], [-0.83, 3.14, 44.57], [-9.62, 3.21, 44.58], [-0.62, 0.53, 44.57], [-8.03, 1.78, 42.87], [-2.21, 4.46, 42.87], [-10.66, 4.65, 42.47], [-10.9, 1.98, 42.46], [-9.34, 3.16, 42.46], [-0.87, 0.49, 42.47], [-9.0, 3.24, 40.62], [-1.23, 0.55, 40.61], [-9.13, 0.19, 39.62], [-0.98, 2.87, 39.59], [-10.69, 4.33, 38.4], [-10.81, 1.67, 38.4], [-7.98, 1.67, 38.32], [-2.2, 4.33, 38.31], [-9.47, 2.87, 37.12], [-0.64, 0.19, 37.09], [-9.72, 0.55, 36.1], [-0.5, 3.25, 36.1], [-9.37, 0.49, 34.25], [-0.85, 3.16, 34.25], [-8.06, 1.98, 34.26], [-2.17, 4.65, 34.25], [-10.7, 4.46, 33.84], [-10.86, 1.78, 33.85], [-0.89, 0.47, 32.14], [-9.33, 3.14, 32.14], [-1.13, 3.21, 32.14], [-9.11, 0.53, 32.14], [-10.8, 1.8, 30.51], [-10.75, 4.47, 30.52], [-0.83, 3.18, 30.08], [-9.37, 0.49, 30.06], [-2.23, 4.58, 29.99], [-7.99, 1.88, 29.97], [-0.38, 3.03, 28.25], [-9.97, 0.38, 28.25], [-0.57, 0.76, 27.27], [-9.9, 3.43, 26.8], [-10.47, 1.59, 25.87], [-0.33, 4.39, 26.0]], "relaxed_positions_A": [[-5.66, 4.32, 6.73], [-7.55, 5.28, 7.7], [-5.66, 2.82, 7.81], [-7.55, 2.53, 7.63], [-5.66, 1.28, 8.94], [-5.66, 3.9, 9.26], [-7.55, 2.65, 10.44], [-5.66, 0.0, 10.42], [-7.55, 0.02, 10.42], [-5.66, 4.06, 11.82], [-5.66, 1.38, 11.71], [-7.55, 0.0, 13.09], [-5.66, 2.67, 13.09], [-7.55, 2.67, 13.09], [-5.66, 1.33, 14.43], [-5.66, 4.0, 14.43], [-7.55, 2.67, 15.76], [-5.66, 0.0, 15.76], [-7.55, 0.0, 15.76], [-5.66, 4.0, 17.1], [-5.66, 1.33, 17.1], [-7.55, 0.0, 18.43], [-5.66, 2.67, 18.43], [-7.55, 2.67, 18.43], [-5.61, 1.38, 19.82], [-5.7, 4.05, 19.73], [-7.51, 2.66, 21.07], [-5.64, 5.33, 21.12], [-7.54, 0.12, 21.1], [-5.78, 3.9, 22.36], [-5.55, 1.25, 22.6], [-7.56, 5.31, 23.66], [-5.7, 2.69, 23.91], [-7.59, 2.38, 23.78], [-5.95, 4.23, 24.9], [-1.89, 4.32, 6.73], [-3.77, 5.28, 7.7], [-1.89, 2.82, 7.81], [-3.77, 2.53, 7.63], [-1.89, 1.28, 8.94], [-1.89, 3.9, 9.26], [-3.78, 2.65, 10.44], [-1.89, 0.0, 10.42], [-3.77, 0.02, 10.42], [-1.89, 4.06, 11.82], [-1.89, 1.38, 11.71], [-3.77, 0.0, 13.09], [-1.89, 2.67, 13.09], [-3.77, 2.67, 13.09], [-1.89, 1.33, 14.43], [-1.89, 4.0, 14.43], [-3.77, 2.67, 15.76], [-1.89, 0.0, 15.76], [-3.77, 0.0, 15.76], [-1.89, 4.0, 17.1], [-1.89, 1.33, 17.1], [-3.77, 0.0, 18.43], [-1.89, 2.67, 18.43], [-3.77, 2.67, 18.43], [-1.9, 1.25, 19.7], [-1.89, 3.91, 19.87], [-3.82, 2.67, 21.13], [-1.89, 0.01, 21.13], [-3.78, 5.25, 21.11], [-1.85, 4.22, 22.7], [-1.94, 1.47, 22.29], [-3.84, 5.34, 23.88], [-1.86, 2.63, 23.65], [-3.73, 2.9, 23.75], [-1.99, 1.44, 25.05], [-9.44, 4.32, 6.73], [-11.32, 5.28, 7.7], [-9.44, 2.82, 7.81], [-11.32, 2.53, 7.63], [-9.44, 1.28, 8.94], [-9.44, 3.9, 9.26], [-0.0, 2.65, 10.44], [-9.44, 0.0, 10.42], [-11.32, 0.02, 10.42], [-9.44, 4.06, 11.82], [-9.44, 1.38, 11.71], [0.0, 0.0, 13.09], [-9.44, 2.67, 13.09], [0.0, 2.67, 13.09], [-9.44, 1.33, 14.43], [-9.44, 4.0, 14.43], [0.0, 2.67, 15.76], [-9.44, 0.0, 15.76], [0.0, 0.0, 15.76], [-9.44, 4.0, 17.1], [-9.44, 1.33, 17.1], [0.0, 0.0, 18.43], [-9.44, 2.67, 18.43], [0.0, 2.67, 18.43], [-9.47, 1.4, 19.83], [-9.41, 4.08, 19.69], [-0.0, 2.68, 21.07], [-9.46, 0.0, 21.09], [-0.0, 5.31, 21.09], [-9.31, 3.9, 22.25], [-9.53, 1.21, 22.59], [-11.31, 0.06, 23.9], [-9.44, 2.76, 23.64], [-11.32, 2.74, 23.59], [-9.31, 4.13, 24.83], [-7.56, 4.49, 50.88], [-2.65, 1.82, 50.88], [-6.96, 2.87, 49.78], [-3.25, 0.2, 49.78], [-7.17, 0.52, 48.46], [-3.04, 3.19, 48.46], [-6.56, 0.49, 46.67], [-3.65, 3.16, 46.67], [-5.15, 1.88, 46.74], [-5.07, 4.55, 46.74], [-7.91, 4.48, 46.19], [-2.31, 1.81, 46.19], [-3.72, 0.46, 44.59], [-6.49, 3.13, 44.59], [-3.95, 3.2, 44.59], [-6.27, 0.53, 44.59], [-2.36, 1.77, 42.88], [-7.86, 4.45, 42.88], [-4.99, 4.64, 42.48], [-5.23, 1.97, 42.47], [-3.67, 3.15, 42.48], [-6.53, 0.49, 42.48], [-3.33, 3.23, 40.63], [-6.88, 0.55, 40.63], [-3.46, 0.18, 39.64], [-6.63, 2.86, 39.61], [-5.02, 4.32, 38.42], [-5.14, 1.66, 38.41], [-2.31, 1.66, 38.33], [-7.85, 4.32, 38.33], [-3.8, 2.87, 37.14], [-6.29, 0.18, 37.1], [-4.05, 0.54, 36.11], [-6.16, 3.24, 36.11], [-3.7, 0.49, 34.26], [-6.5, 3.15, 34.26], [-2.39, 1.97, 34.27], [-7.82, 4.64, 34.26], [-5.03, 4.45, 33.86], [-5.19, 1.78, 33.86], [-6.55, 0.46, 32.15], [-3.66, 3.13, 32.15], [-6.78, 3.2, 32.15], [-3.44, 0.53, 32.15], [-5.15, 1.82, 30.55], [-5.07, 4.49, 30.46], [-6.48, 3.14, 30.01], [-3.71, 0.51, 30.08], [-7.89, 4.54, 30.02], [-2.31, 1.9, 30.07], [-5.98, 3.21, 28.18], [-4.18, 0.74, 28.27], [-5.75, 5.07, 26.95], [-3.52, 2.39, 26.54], [-5.19, 1.59, 25.41], [-3.8, 4.5, 26.27], [-1.9, 4.49, 50.88], [-8.32, 1.82, 50.88], [-1.3, 2.87, 49.78], [-8.91, 0.2, 49.78], [-1.51, 0.52, 48.46], [-8.7, 3.19, 48.46], [-0.89, 0.49, 46.67], [-9.32, 3.16, 46.67], [-10.81, 1.88, 46.74], [-10.73, 4.55, 46.74], [-2.25, 4.48, 46.19], [-7.97, 1.81, 46.19], [-9.38, 0.46, 44.59], [-0.82, 3.13, 44.59], [-9.61, 3.2, 44.59], [-0.61, 0.53, 44.59], [-8.02, 1.77, 42.88], [-2.2, 4.45, 42.88], [-10.65, 4.64, 42.48], [-10.89, 1.97, 42.47], [-9.33, 3.15, 42.48], [-0.87, 0.49, 42.48], [-8.99, 3.23, 40.63], [-1.22, 0.55, 40.63], [-9.13, 0.18, 39.64], [-0.97, 2.86, 39.61], [-10.68, 4.32, 38.42], [-10.8, 1.66, 38.41], [-7.97, 1.66, 38.33], [-2.19, 4.32, 38.33], [-9.46, 2.87, 37.14], [-0.63, 0.18, 37.1], [-9.71, 0.54, 36.11], [-0.49, 3.24, 36.11], [-9.36, 0.49, 34.26], [-0.84, 3.15, 34.26], [-8.06, 1.97, 34.27], [-2.16, 4.64, 34.26], [-10.7, 4.45, 33.86], [-10.85, 1.78, 33.86], [-0.89, 0.46, 32.15], [-9.32, 3.13, 32.15], [-1.12, 3.2, 32.15], [-9.1, 0.53, 32.15], [-10.79, 1.79, 30.52], [-10.74, 4.47, 30.54], [-0.83, 3.17, 30.09], [-9.36, 0.49, 30.07], [-2.21, 4.58, 29.99], [-7.98, 1.88, 29.98], [-0.36, 3.02, 28.27], [-9.98, 0.36, 28.27], [-0.57, 0.76, 27.29], [-9.88, 3.43, 26.83], [-10.48, 1.6, 25.9], [-0.31, 4.39, 26.04]], "largest_force_eV_per_A": 0.076}, "notes_on_the_results": {"warnings": ["LaAlO₃'s bare levels, and so the dipole, are those of its partly filled plane, and may be far from a real surface's. So may the line-up, where the crystals hardly bond.", "SrBi₂Ta₂O₉'s bare levels, and so the dipole, are those of its partly filled plane, and may be far from a real surface's. So may the line-up, where the crystals hardly bond.", "The joined cell has rearranged, moving an atom of O in LaAlO₃ by 2.6 Å and an atom of O in SrBi₂Ta₂O₉ by 1.3 Å, and another search could end elsewhere.", "Alone, the slab of LaAlO₃ has rearranged, moving an atom of O by 2.4 Å, much as in the joined cell. Its bare levels are that slab's, and the work is measured against it.", "Alone, the slab of SrBi₂Ta₂O₉ has rearranged, moving an atom of Bi by 2.9 Å. Its bare levels are that slab's, and the work is measured against it.", "The joined cell is the search's own, and wasn't started again from the lower bare film, so it may not be the lowest. A lower one would have a higher work, and could have another line-up and dipole.", "The comparison with measurements had each search's own bare slabs and joined cell, so it doesn't test a work that is found this way.", "The comparison with measurements had no search of the whole zone, and took every spin–orbit shift from r²SCAN, so it doesn't test how the edges of SrBi₂Ta₂O₉ are found here."]}, "run_times": ["structure search with the learned potential PET-MAD and D3 (217 atoms): 694 s on 16 vCPUs (AMD EPYC).", "r²SCAN+rVV10 potentials and edges of a bulk crystal in our DFT code, 2 runs (5 to 28 atoms): 4 to 16 s each on 16 vCPUs (AMD EPYC).", "HSE06 band edges of a bulk crystal in our DFT code (5 atoms): 5 s on 16 vCPUs (AMD EPYC).", "HSE06 band edges of a bulk crystal in our DFT code (28 atoms): 33 s on 60 vCPUs (AMD EPYC).", "r²SCAN+rVV10 relaxation of a slab in our DFT code, 3 runs (105 to 217 atoms): 190 to 711 s each on 16 vCPUs (Intel Xeon).", "r²SCAN+rVV10 single point of a slab in our DFT code, 3 runs (105 to 217 atoms): 54 to 217 s each on 16 vCPUs (Intel Xeon).", "r²SCAN+rVV10 relaxation of the film that starts from the table's slab in our DFT code (112 atoms): 312 s on 16 vCPUs (Intel Xeon).", "r²SCAN+rVV10 single point of the film that starts from the table's slab in our DFT code (112 atoms): 161 s on 16 vCPUs (Intel Xeon).", "HSE06 band edges of LaAlO₃, at listed points and over the zone, in our DFT code (5 atoms): 9 s on 16 vCPUs (AMD EPYC).", "HSE06 band edges of SrBi₂Ta₂O₉, at listed points and over the zone, in our DFT code (28 atoms): 77 s on 16 vCPUs (AMD EPYC).", "HSE06 band edges of SrBi₂Ta₂O₉ over the zone, without and with spin–orbit coupling, each started from r²SCAN, in our DFT code (28 atoms): 733 s on 16 vCPUs (Intel Xeon)."]}